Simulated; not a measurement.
{"step": "AlH2* → AlH* + H*", "face": "RuAl(100)", "method": "r²SCAN+rVV10 single points in two plane-wave PAW programs, our DFT code and VASP 6.6.1 (at 600 eV, mostly on its GW or hard potentials, with real-space projectors and from a rough start in RPBE), on a saddle and the minima on its two sides, as rev-vdW-DF2 made them from a learned potential's path. They share the slab of 84 atoms, the k-mesh and the smearing. Both values are without spin, so that they can be compared. rev-vdW-DF2 found no moment at the saddle, though r²SCAN may have a lower, magnetic state. The minima needn't be the lowest states of the reactants and products, and a star marks what is adsorbed. This tests the programs, and says nothing of the functional's own error.", "bonded": {"before": "Al to 4 Al and 1 Ru; H to 1 Al (×2)", "top": "Al to 2 Al; H to 1 Al (×2)", "after": "Al to 4 Al; H to 1 Al (×2)"}, "top_above_the_minimum_before_it_eV": {"our DFT code": 1.074, "VASP": 1.076, "difference": "0.002 eV, 0.2% of their mean size"}, "top_above_the_minimum_after_it_eV": {"our DFT code": 0.26, "VASP": 0.261, "difference": "0.001 eV, 0.4% of their mean size"}, "run_times": ["r²SCAN+rVV10 single point on a slab in our DFT code, with a search for lower electronic states, 3 runs (87 atoms): 142 to 182 s each on 16 vCPUs (AMD EPYC)."]}